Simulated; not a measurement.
{"series": "Adsorption of compounds of C on bare wurtzite ZnO(10-10)", "what_changes": "the ligands", "about": "These values are gathered from the members' own records, and the series may have further members that aren't given here. A pair of members is compared in the methods that have both. The methods disagree on it if two put it in opposite orders, each by more than any stated margin, and it's otherwise too close to tell if one is within that margin. Signs are counted likewise. A percentage is null where the mean size is within the margin. Agreement between methods doesn't show that they're right.", "quantities": [{"quantity": "adsorption energy, in eV", "methods_and_checks": ["Plane-wave PAW DFT, with one adsorbate in a periodic slab's cell. A learned potential proposed the poses, r²SCAN+rVV10 relaxed the best, and the other functionals took its lowest structure, which they relaxed again on metals and left as it was elsewhere, so another form may be lower in them. Each value is for the lowest structure found in which the adsorbate stays whole, counted from the clean slab and the free adsorbate, and is negative for binding. A member that reacted in every start, or in effect in its lowest structure, is missing. Reactions weren't searched for and no barrier was calculated, so a member with no remark on a lower product may be only metastable too. Members can also differ in their cell, as each one's coverage shows, and unlike surfaces in their slab's thickness and in how fully they're ended."], "members": [{"member": "CH4", "note": "0.7 per nm²; no bond to the surface", "r²SCAN+rVV10": -0.32, "rev-vdW-DF2": -0.22, "RPBE-D3": -0.3, "HSE06-D3": -0.3, "ωB97M-V": -0.3}, {"member": "CHF3", "note": "0.7 per nm²; F partly bonded to the surface's Zn at 2.43 Å; its class is unchecked against measurements", "r²SCAN+rVV10": -0.62, "rev-vdW-DF2": -0.42, "RPBE-D3": -0.38, "HSE06-D3": -0.47, "ωB97M-V": -0.6}, {"member": "CF4", "note": "0.7 per nm²; no bond to the surface; its class is unchecked against measurements", "r²SCAN+rVV10": -0.34, "rev-vdW-DF2": -0.2, "RPBE-D3": -0.15, "HSE06-D3": -0.22, "ωB97M-V": -0.31}], "agreement": {"margin": 0.05, "all methods": {"on_each_member's_sign": {"agree": 3, "disagree": 0}, "on_each_pair's_order": {"agree": 2, "disagree": 0, "too_close_to_tell": 1}}, "rev-vdW-DF2 against r²SCAN+rVV10": {"on_each_member's_sign": {"agree": 3, "disagree": 0}, "on_each_pair's_order": {"agree": 2, "disagree": 0, "too_close_to_tell": 1}, "mean_difference": 0.147, "mean_absolute_difference_as_percent_of_the_mean_size": 34.4, "mean_absolute_difference_in_changes_between_members_as_percent_of_their_mean_size": 33.3}, "RPBE-D3 against r²SCAN+rVV10": {"on_each_member's_sign": {"agree": 3, "disagree": 0}, "on_each_pair's_order": {"agree": 2, "disagree": 0, "too_close_to_tell": 1}, "mean_difference": 0.15, "mean_absolute_difference_as_percent_of_the_mean_size": 35.2, "mean_absolute_difference_in_changes_between_members_as_percent_of_their_mean_size": 73.3}, "HSE06-D3 against r²SCAN+rVV10": {"on_each_member's_sign": {"agree": 3, "disagree": 0}, "on_each_pair's_order": {"agree": 2, "disagree": 0, "too_close_to_tell": 1}, "mean_difference": 0.0967, "mean_absolute_difference_as_percent_of_the_mean_size": 22.7, "mean_absolute_difference_in_changes_between_members_as_percent_of_their_mean_size": 43.3}, "ωB97M-V against r²SCAN+rVV10": {"on_each_member's_sign": {"agree": 3, "disagree": 0}, "on_each_pair's_order": {"agree": 2, "disagree": 0, "too_close_to_tell": 1}, "mean_difference": 0.0233, "mean_absolute_difference_as_percent_of_the_mean_size": 5.5, "mean_absolute_difference_in_changes_between_members_as_percent_of_their_mean_size": 3.3}}}]}